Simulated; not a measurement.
{"formula": "Mg2NiIr3Ge4", "space_group": "P-4m2", "property": "orbital make-up of the electronic states", "method": {"name": "r²SCAN, with Löwdin's projections of the states", "program": "our DFT code", "known_error": "In our tests on 61 crystals, our DFT code and VASP agreed within 0.05 eV on a centre and 1 point on a share nine times in ten, but another choice of orbitals often changes a share by 10 to 60% of itself, and typically moves a centre by 0.1 eV, or by 0.3 for an early metal's d and 0.7 for a metal's p."}, "notes": ["Our DFT code projects the states on free atoms' orbitals, made orthogonal by Löwdin's method, and our own script averages over energy, so counts and shares are approximate.", "A shell's centre is the mean energy of the middle 80% of its filled states, over all its element's atoms, and its marks are the means around their 10% and 90% points. Its count includes its share of the bonds, so a formally empty shell has one too.", "Energies are from the Fermi level, and states are counted down to −12 eV, or −17 for Ge 4s and Ge 4p. A shell may have gaps between its marks, so its centre is a mean and needn't be a level. Weight in a distant band can pull a mark far out, and the centre too.", "Densities of states are of both spins, and are converged to about 5%, except beside narrow peaks and in dips. Those at the Fermi level are averaged over about 0.1 eV, so beside a steep edge they take in its tail.", "The rest of the states lies in shells that aren't named, such as most elements' outer s, or in no orbital, as between the atoms. Most metals' empty p shells aren't projected on, so their neighbours' counts and shares take in part of that weight.", "These states are calculated without spin–orbit coupling, which would split Ir 5d."], "structure": {"cell": {"a": 3.898, "c": 10.78}, "sites": [["Mg", "2g", 0, 0.5, 0.242], ["Ni", "1a", 0, 0, 0], ["Ir", "1b", 0.5, 0.5, 0], ["Ir", "2g", 0, 0.5, 0.6418], ["Ge", "1c", 0.5, 0.5, 0.5], ["Ge", "1d", 0, 0, 0.5], ["Ge", "2g", 0, 0.5, 0.867]], "relaxed_in": "r²SCAN", "starting_structure": "a guess, made by putting other elements into a known structure and scaling its cell"}, "values": {"filled_shells": {"Ni 3d": {"electrons_per_atom": 8.9, "centre_eV": -2.29, "lower_mark_eV": -4.0, "upper_mark_eV": -1.4}, "Ir 5d": {"electrons_per_atom": 8.2, "centre_eV": -3.51, "lower_mark_eV": -5.9, "upper_mark_eV": -1.6}, "Ge 4s": {"electrons_per_atom": 1.4, "centre_eV": -9.92, "lower_mark_eV": -12.2, "upper_mark_eV": -4.3}, "Ge 4p": {"electrons_per_atom": 3.0, "centre_eV": -4.62, "lower_mark_eV": -7.9, "upper_mark_eV": -1.3}}, "states_at_the_fermi_level_per_eV_per_atom": 0.41, "mean_states_per_eV_per_atom_in_ranges_from_the_fermi_level": {"−1.5 to 0 eV": 0.35, "−0.3 to 0 eV": 0.39, "0 to 0.3 eV": 0.38, "0 to 1.5 eV": 0.45}, "shares_at_the_fermi_level_percent": {"Ge 4p": 36, "Ir 5d": 35, "Ni 3d": 9, "Ge 4s": 5, "the rest": 14}, "states_at_the_fermi_level_per_eV_per_atom_of_its_element": {"Ni 3d": 0.38, "Ir 5d": 0.48, "Ge 4s": 0.048, "Ge 4p": 0.37}}, "ground_state": {"method": "r²SCAN", "program": "our DFT code", "energy_above_hull_meV_per_atom": 109, "magnetic_order": "none"}, "notes_on_the_results": {"notes": ["Within 1.5 eV of the Fermi level the density of states, per eV and atom and averaged over about 0.1 eV, is highest (0.66) at the lower end of that range. Within 1.5 eV of the Fermi level it is lowest (0.23) at −0.45 eV."]}, "run_times": {"this_property": ["Our DFT code, r²SCAN single point with density of states (10 atoms, 324 k-points, 1,734-point k-mesh for the density of states): 36 s on 16 vCPUs (AMD EPYC)."]}}